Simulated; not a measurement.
{"step": "SiH* → H* + Si*", "face": "NiSi(010)", "method": "r²SCAN+rVV10 single points in two plane-wave PAW programs, our DFT code and VASP 6.6.1 (at 600 eV, mostly on its GW or hard potentials, with real-space projectors and from a rough start in RPBE), on a saddle and the minima on its two sides, as rev-vdW-DF2 made them from a learned potential's path. They share the slab of 80 atoms, the k-mesh and the smearing. Both values are without spin, so that they can be compared. rev-vdW-DF2 found no moment at the saddle, though r²SCAN may have a lower, magnetic state. The minima needn't be the lowest states of the reactants and products, and a star marks what is adsorbed. This tests the programs, and says nothing of the functional's own error.", "bonded": {"before": "Si to 1 Ni and 2 Si; H to 1 Si", "top": "Si to 1 Ni and 2 Si; H to 1 Si", "after": "Si to 2 Ni and 3 Si; H to 1 Si"}, "top_above_the_minimum_before_it_eV": {"our DFT code": 0.012, "VASP": 0.011, "difference": "0.001 eV, of values near zero"}, "top_above_the_minimum_after_it_eV": {"our DFT code": 0.404, "VASP": 0.402, "difference": "0.002 eV, 0.5% of their mean size"}, "run_times": ["r²SCAN+rVV10 single point on a slab in our DFT code, with a search for lower electronic states, 3 runs (82 atoms): 107 to 180 s each on 16 vCPUs (AMD EPYC)."]}